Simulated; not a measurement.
{"reaction": "TiBr4 + Si2Cl6 → Ti(SiCl3)Br3 + SiBrCl3", "what": "Silylation in the gas: Br on Ti changes places with SiCl3 on the Si of Si2Cl6.", "about": "One reaction of two uncharged molecules in the gas. The first is a precursor for atomic layer or chemical vapour deposition, a fragment of one or the product of its earlier exchanges, and the other a co-reactant, etchant, by-product or radical that it may meet. Such reactions run where doses overlap, and are only analogues of those on a surface. The reaction was listed by rule, so the same pair may react faster in another way, and its molecules may never have been made. Each is taken as a monomer, though some, such as BH3 and many of Al's, dimerise. Formulas show which atoms are joined, and no multiple bonds.", "method": {"program": "PySCF 2.15.1, in Gaussian basis sets with density fitting. Elements beyond Kr have scalar-relativistic core potentials, and lighter ones no relativity.", "search": "The learned potential OrbMol-v2 searched each molecule's shapes, conformers and spins. It sought the path from random guesses with the bonds half made, and by drawing the free molecules together, and followed each saddle down on both sides. Isomers of one complex are taken to interconvert freely.", "structures": "The lowest few forms of each molecule and the lowest path's saddles were relaxed in ωB97X-D3(BJ), in def2-TZVP with def2-SVP on C and H. So were that path's intermediates, and the reactants' complex and the deepest one where the potential binds them by over 34 kJ/mol, in one whole spin. That functional also gave the harmonic vibrations (by finite differences), the dipoles, the Mayer bond orders and the Hirshfeld charges, whose free atoms are spherical, spin-restricted Hartree–Fock ones.", "energies": "Single points on those structures in def2-TZVPD, with no counterpoise correction. ωB97M-V is the main method, and each molecule has the spin that is lowest in it. Open shells are unrestricted, and so is a singlet saddle, pair's complex or molecule with a partly filled d shell, where ωB97X-D3(BJ) finds that lower. Those states were tested for stability only in that functional, from which the others start. The d⁰ molecules of Cr, Ru and Os were tested too, unless a doubt says otherwise, but are taken as open shells only where all four functionals prefer that by 8 kJ/mol or more, since exact exchange favours it. Other singlet molecules are restricted and untested. r²SCAN has no exact exchange, and usually puts barriers too low. Spin–orbit coupling is left out, but for the levels of free O, OH and halogen atoms, which are from separate first-order PBE0 runs in our DFT code.", "CCSD(T)": "On restricted Hartree–Fock orbitals with a frozen core, in def2-TZVPP, plus MP2's change on going to def2-QZVPP. It isn't extrapolated to a complete basis. Transition metals' outer s and p shells, and the d shells of Ga to Br and In to I, are correlated in these valence bases with no counterpoise correction, which overbinds their saddles and complexes (by up to 26 kJ/mol, or 39%, in a few tests in MP2).", "thermal_terms": "Ideal gases at 1 bar, of rigid rotors with unscaled harmonic vibrations, each in one conformer. The entropy of modes under about 100 cm⁻¹ is damped by Grimme's formula. All the methods share these terms.", "rates": "Transition-state theory from the free reactants over each saddle, with Eckart's tunnelling. That is in series with their meeting, as hard spheres 5 Å across, and with the products' parting, by detailed balance with such a meeting (or for a single product, with its falling apart at kT/h). They're forward rates, in the limit of high pressure, with any complex in a steady state. An error of 10 kJ/mol changes one eightfold at 300 °C. The shared entropies' error can be tenfold too, and isn't in the spread."}, "known_errors": ["Against measurements on small molecules, ωB97M-V missed three of our five marks. Its reaction enthalpies are off by 7 kJ/mol on average (8%) in 27 cases with no transition metal, which passed, and by 20 (24%) in 14 with one, which missed. Its 16 rates of abstraction are off threefold on average, which passed. Its 12 other rates are off twentyfold, and their changes between like cases by 106%, which missed. The worst are its only two of transition metals: Ti(NMe2)4 with NH3 is ten million times too slow, for no known reason, and Fe(CO)4 with H2, which changes spin, 20,000 times too fast. Its 20 activation energies are off by 7 kJ/mol (42%), which missed. In that order CCSD(T), which lacks that Ti case, is off by 6%, 16%, elevenfold, eightfold and 21%. Four more cases have no calculated rate. Nearly all the rates are of silanes and germanes, and none is of Mo, W, Ru, Rh or Ir, nor of an exchange between centres, a silylation, an addition to an oxo or a transfer of O.", "In 47 random cases with a rate, most of them small, a separate search from other random starts gave one over ten times higher in 1 (2%), by 300,000 times, and over ten times lower in 2.", "DFT refines only the potential's lowest saddle for a stage, unless that fails. "], "molecules": {"TiBr4": {"spin": "singlet", "reacting_bonds": ["Ti–Br 2.30 Å, order 1.24"], "dipole_D": 0.0, "symmetry_number": 12}, "Si2Cl6": {"spin": "singlet", "reacting_bonds": ["Si–Si 2.31 Å, order 0.90"], "charges_e": ["Si +0.24"], "dipole_D": 0.0, "symmetry_number": 6}, "Ti(SiCl3)Br3": {"spin": "singlet", "reacting_bonds": ["Ti–Si 2.49 Å, order 0.92"], "dipole_D": 1.71, "symmetry_number": 3}, "SiBrCl3": {"spin": "singlet", "reacting_bonds": ["Si–Br 2.18 Å, order 1.25"], "charges_e": ["Si +0.32"], "dipole_D": 0.09, "symmetry_number": 3}}, "reaction_enthalpy_at_298_K_kJ_mol": {"ωB97M-V": 55.9, "PW6B95-D3(BJ)": 69.5, "PBE0-D3(BJ)": 73.9, "r²SCAN-D4": 86.9, "CCSD(T)": 73.1, "range": "31.0 kJ/mol, 43% of their mean size", "signs": "agree"}, "of_which_zero_point_kJ_mol": -0.6, "reaction_entropy_at_298_K_J_mol_K": 13.4, "ωB97M-V_reaction_free_energy_at_1_bar_kJ_mol": {"100 °C": 51.0, "200 °C": 49.8, "300 °C": 48.6, "400 °C": 47.5}, "paths": [{"whole_spin": "singlet", "tries": 192, "path": "The lowest found. A lower one may exist.", "stages": [{"saddle_between": "the reactants' complex and the products' complex, by descents in DFT", "imaginary_mode_cm-1": "109i", "enthalpy_over_the_free_reactants_at_298_K_kJ_mol": {"ωB97M-V": 220.9, "PW6B95-D3(BJ)": 185.5, "PBE0-D3(BJ)": 207.3, "r²SCAN-D4": 230.6, "range": "45.1 kJ/mol, 21% of their mean size", "signs": "agree"}, "of_which_zero_point_kJ_mol": 1.2, "entropy_at_298_K_J_mol_K": -192.8, "parting": ["Ti–Br 2.61 Å, order 0.61", "Si–Si 2.74 Å, order 0.45"], "forming": ["Ti–Si 2.80 Å, order 0.41", "Si–Br 2.40 Å, order 0.75"], "other_bonds_between_the_two": ["Ti–Si 3.08 Å, order 0.18", "Ti–Cl 2.57 Å, order 0.45"], "charge_on_the_first_reactants_atoms_e": 0.0, "structure_Å": "Ti 0.00 0.00 0.00; Br -1.01 -0.57 2.01; Br -2.10 0.96 -1.21; Br -0.34 -1.99 -1.15; Br 2.30 -0.23 0.23; Cl 1.47 0.17 -3.24; Si -0.41 0.90 -2.91; Cl -1.52 -0.41 -4.04; Cl -0.57 2.64 -3.94; Si 0.65 2.54 -0.99; Cl 0.34 2.30 1.10; Cl 2.59 3.03 -1.32; Cl -0.44 4.26 -1.21"}]}], "rates": {"°C": [100, 200, 300, 400], "log10_rate_constant_cm3_per_molecule_and_s": {"ωB97M-V": [-47.4, -40.7, -36.2, -33.1], "PW6B95-D3(BJ)": [-42.5, -36.8, -33.0, -30.3], "PBE0-D3(BJ)": [-45.5, -39.2, -35.0, -32.0], "r²SCAN-D4": [-48.8, -41.7, -37.1, -33.9], "range": [6.3, 4.9, 4.1, 3.6]}, "ωB97M-V_log10_chance_per_collision": [-37.7, -31.0, -26.6, -23.5], "ωB97M-V_limited_at_300_°C_by": "a saddle", "ωB97M-V_tunnelling_factor_at_the_highest_saddle": [1.0, 1.0, 1.0, 1.0]}, "run_times": ["search over shapes, conformers and spins, with the learned potential OrbMol-v2, 4 runs (5 to 8 atoms): 14 to 23 s each on 4 vCPUs (AMD EPYC, Intel Xeon).", "ωB97X-D3(BJ) relaxations and vibrations, and single points in four functionals, in PySCF, 3 runs (5 to 8 atoms): 165 to 581 s each on 8 vCPUs (AMD EPYC).", "ωB97X-D3(BJ) relaxations and vibrations, and single points in four functionals, in PySCF (8 atoms): 995 s on 16 vCPUs (AMD EPYC).", "search for a reaction's path, with the learned potential OrbMol-v2, 2 runs (13 atoms): 247 to 417 s each on 16 vCPUs (AMD EPYC).", "ωB97X-D3(BJ) saddle search and vibrations, and single points in four functionals, in PySCF (13 atoms): 14,635 s on 32 vCPUs (AMD EPYC).", "CCSD(T) in a triple-zeta basis, and MP2 in that and a quadruple-zeta one, in PySCF, 2 runs (5 to 8 atoms): 996 to 1,452 s each on 16 vCPUs (AMD EPYC).", "CCSD(T) in a triple-zeta basis, and MP2 in that and a quadruple-zeta one, in PySCF (8 atoms): 3,225 s on 32 vCPUs (AMD EPYC).", "CCSD(T) in a triple-zeta basis, and MP2 in that and a quadruple-zeta one, in PySCF (5 atoms): 267 s on 8 vCPUs (AMD EPYC)."]}